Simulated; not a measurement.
{"material": "P-6m2 InSe(0001) on Pnma Ca₃SiO(110)", "family": "junctions of semiconductors and insulators", "design": {"substrate": "Ca3SiO", "film": "InSe P-6m2", "fit": 1}, "method": "One abrupt interface between two stoichiometric slabs in vacuum, at 0 K, with the film strained to the substrate. Indices are on the axes of each space group's standard setting. Each crystal was relaxed beforehand in r²SCAN+rVV10 in VASP. The learned potential PET-MAD ranked its faces and endings, and with D3 chose the arrangement, and but for magnetic metals and some other magnets set the film's thinning and inner displacements and each slab's far face, which DFT holds as they are. r²SCAN+rVV10 in our DFT code (PAW, 480 eV, dipole correction) relaxed up to 6 Å on each side of the interface, and the same atoms of each slab alone, for up to three pairs of endings. The values are those of the pair with the highest work of separation less the cost of its two cuts, which is the potential's less what the bare slabs gain in DFT. Band edges are those of the unstrained bulk crystals in HSE06, plus any spin–orbit shift from r²SCAN in VASP, lined up by the atoms' potentials in each slab's middle, and followed to the interface along any field there.", "check_against_measurements": {"summary": "The valence offsets were compared with published measurements on 103 pairs, whatever face was measured, and the conduction offsets on 40, many of them derived from measured gaps. They were 0.91 and 0.93 eV off (root mean square). Half of the valence offsets were within 0.38 eV, but 19 missed by over 1 eV, and the worst by 3.9 eV. Sorted afterwards, those with a face that is said to be made neutral by a partly filled plane, or with a warning of a field, did no better than predicting no change, and those with a gap of over 6 eV were about 1.2 eV off. The work and the dipole are unchecked. About a fifth of the library was added after this comparison: most of its magnets, ordered alloys and semimetals, every crystal of over 24 atoms, and those with Pr, Nd or a noble gas.", "properties": {"valence offset": {"bar": "missed, with a mean error in a change of 0.92 eV, against a bar of 0.35 and 1.76 for predicting no change", "least_change_taken_as_resolved": "0.95 eV"}, "conduction offset": {"bar": "missed, with a mean error in a change of 0.70 eV, against a bar of 0.35 and 1.42 for predicting no change", "least_change_taken_as_resolved": "0.95 eV"}}}, "warnings": ["Nothing tests how far the two crystals would react in time, or whether this interface could be grown. Other faces, endings or oxygen contents can give very different values."], "caution": "Some of these results are doubtful; see the notes after them.", "substrate": {"formula": "Ca3SiO", "space_group": "Pnma", "lattice_lengths_A": [6.632, 9.374, 6.652], "face": "(110)", "cells_in_the_ending": 1, "outer_planes_before_relaxing": "Ca₃Si, O₂ at 1.4 Å, Ca₆Si₂ at 2.8 Å (the cut goes through a plane of Ca₆Si₂, and leaves it partly filled, with Ca₃Si)", "on_the_relaxed_bare_face": "each element's outermost atom lies at a depth of 0.0 Å for Ca, 0.1 Å for Si and 1.3 Å for O", "hse06_gap_eV": 0.55, "r2scan_rvv10_gap_without_spin_orbit_coupling_eV": 0.27, "spin_orbit_coupling_included": false, "bare_ionisation_energy_eV": 2.55, "bare_electron_affinity_eV": 2.0}, "film": {"formula": "InSe", "space_group": "P-6m2", "lattice_lengths_A": [4.026, 4.026, 16.891], "face": "(0001)", "cells_in_the_ending": 1, "outer_planes_before_relaxing": "Se, In at 1.3 Å", "on_the_relaxed_bare_face": "each element's outermost atom lies at a depth of 0.0 Å for Se and 1.4 Å for In", "note": "The lattice lengths are the unstrained crystal's, and the bare levels the strained film's.", "hse06_gap_eV": 1.1, "r2scan_rvv10_gap_without_spin_orbit_coupling_eV": 0.79, "spin_orbit_coupling_included": true, "bare_ionisation_energy_eV": 5.58, "bare_electron_affinity_eV": 4.47}, "fit": "6 cells of InSe(0001) on 1 of Ca₃SiO(110), with [10-10] along [001], in 76.4 Å² and 186 atoms; the film is strained by −4.6% and −4.9% in the plane and +3.1% along its normal", "values": {"valence_offset_eV": -1.09, "conduction_offset_eV": -0.54, "work_of_separation_J_per_m2": 0.82, "shortest_distance_across_A": 2.33, "interface_dipole_eV": 1.94, "alignment": "staggered (type II), with the lower conduction edge in InSe and the higher valence edge in Ca₃SiO"}, "standard_errors": {"valence_offset_eV": 0.2, "conduction_offset_eV": 0.2, "interface_dipole_eV": 0.2}, "definitions": {"valence_offset_eV": "The film's valence edge less the substrate's.", "conduction_offset_eV": "The film's conduction edge less the substrate's.", "work_of_separation_J_per_m2": "The energy to part the interface into two relaxed slabs, with the film still strained.", "shortest_distance_across_A": "The shortest distance between an atom of the substrate and one of the film.", "interface_dipole_eV": "How far joining raises the film's levels against the substrate's, from where a common vacuum level puts them.", "standard_errors": "Rough allowances for tied endings, a field in a slab, charge in r²SCAN's bands or a semimetal's gap on the k-mesh. They aren't statistical, and leave out the method's own error."}, "search": ["the learned potential PET-MAD, with D3's dispersion, relaxed 48 placings of 3 pairs of endings, and has a work of separation of 0.98 J/m² for this one", "Ca₃SiO ends, before relaxing and in one cell of its face, in Ca₃Si, O₂ at 1.4 Å, Ca₆Si₂ at 2.8 Å (the cut goes through a plane of Ca₆Si₂, and leaves it partly filled, with Ca₃Si)", "InSe ends, before relaxing and in one cell of its face, in Se, In at 1.3 Å"], "other_endings": ["in the same DFT with Ca₃SiO ending in Ca₃Si, O₂ at 1.5 Å, Ca₆Si₂ at 2.8 Å (the cut goes through a plane of Ca₆Si₂, and leaves it partly filled, with Ca₃Si), which ranks 0.02 J/m² behind: valence offset −1.10 eV, conduction offset −0.55 eV, dipole +1.92 eV and work of separation 0.82 J/m², with a bare ionisation energy of 2.55 eV for Ca₃SiO and Se–Si nearest across (its joined cell's furthest atom, of Se, moved 1.66 Å; less sure, for charge in r²SCAN's own bands, a rearranged joined cell and the start of a reaction or of mixing)", "in the same DFT with Ca₃SiO ending in Ca₃Si, O₂ at 1.4 Å, Ca₆Si₂ at 2.7 Å (the cut goes through a plane of Ca₆Si₂, and leaves it partly filled, with Ca₃Si), which ranks 0.05 J/m² behind: valence offset −1.19 eV, conduction offset −0.64 eV, dipole +1.71 eV and work of separation 0.81 J/m², with a bare ionisation energy of 2.67 eV for Ca₃SiO and Se–Si nearest across (its joined cell's furthest atom, of Ca, moved 1.08 Å; less sure, for charge in r²SCAN's own bands)", "another pair of endings ties with the first, in this ranking or in the potential's alone, so its values could have come first"], "bonding": "shortest distance across 2.33 Å (Se–Si, the film's atom first); contacts within 1.17 times their covalent radii and 0.7 Å of both atoms' shortest: Se–Si 1.3 per nm² at 2.33 Å, Se–Ca 9.2 per nm² at 2.85–3.27 Å", "structure": {"cell_A": [[6.652, 0.0, 0.0], [0.0, 11.483, 0.0], [0.0, 0.0, 71.68]], "symbols": "Ca Ca Si Ca O O Ca Ca Si Ca Ca Si Ca Ca O O Ca Ca Si Ca Ca Si Ca Ca O O Ca Ca Si Ca Ca Si Ca Ca O O Ca Ca Si Ca Ca Si Ca Ca O O Ca Ca Si Ca Ca Si Ca Ca O O Ca Ca Si Ca Ca Si Ca Ca O O Ca Ca Si Ca Ca Si Ca Ca O O Ca Ca Si Ca Ca Si Ca Ca O O Ca Si Ca Ca Se In In Se Se In In Se Se In In Se Se In In Se Se In In Se Se In In Se Se In In Se Se In In Se Se In In Se Se In In Se Se In In Se Se In In Se Se In In Se Se In In Se Se In In Se Se In In Se Se In In Se Se In In Se Se In In Se Se In In Se Se In In Se Se In In Se Se In In Se Se In In Se", "substrate_atoms": 90, "positions_from_the_learned_potential_A": [[5.4, 5.03, 6.95], [2.93, 7.65, 6.74], [6.51, 7.64, 6.84], [5.4, 10.34, 6.76], [6.63, 11.4, 8.13], [3.45, 5.81, 8.0], [1.7, 1.02, 8.89], [4.79, 7.08, 9.4], [6.56, 3.7, 9.43], [0.45, 9.51, 9.25], [3.51, 3.98, 9.45], [3.44, 9.74, 9.29], [1.38, 6.29, 9.16], [5.17, 0.86, 9.51], [3.3, 1.93, 10.57], [0.04, 7.64, 10.68], [1.58, 2.89, 11.85], [5.19, 8.86, 12.01], [3.32, 5.71, 12.02], [3.07, 11.46, 11.92], [6.44, 5.73, 12.0], [0.03, 0.03, 12.1], [1.83, 8.36, 11.98], [4.95, 2.76, 12.11], [0.0, 3.82, 13.34], [3.33, 9.56, 13.34], [1.71, 4.88, 14.56], [4.95, 10.67, 14.64], [0.0, 7.64, 14.68], [0.22, 1.9, 14.69], [3.54, 7.65, 14.69], [3.33, 1.92, 14.7], [1.62, 10.37, 14.74], [5.03, 4.68, 14.82], [3.33, 5.73, 16.04], [0.0, 11.48, 16.04], [1.62, 6.79, 17.27], [5.03, 1.1, 17.34], [3.32, 9.55, 17.38], [3.11, 3.82, 17.39], [6.43, 9.56, 17.4], [6.65, 3.83, 17.41], [1.71, 0.8, 17.45], [4.95, 6.59, 17.52], [0.0, 7.65, 18.75], [3.33, 1.91, 18.75], [1.71, 8.71, 19.98], [4.95, 3.02, 20.05], [0.0, 11.47, 20.09], [0.22, 5.73, 20.1], [3.54, 11.48, 20.11], [3.33, 5.75, 20.12], [1.62, 2.71, 20.16], [5.03, 8.51, 20.23], [3.33, 9.56, 21.46], [0.0, 3.82, 21.46], [1.62, 10.62, 22.68], [5.03, 4.93, 22.76], [3.32, 1.9, 22.8], [3.11, 7.65, 22.81], [6.43, 1.91, 22.81], [6.65, 7.66, 22.82], [1.71, 4.63, 22.86], [4.95, 10.42, 22.94], [0.0, 11.48, 24.16], [3.33, 5.74, 24.16], [1.76, 1.06, 25.35], [4.8, 6.95, 25.59], [6.65, 3.78, 25.39], [0.17, 9.57, 25.54], [3.6, 3.85, 25.64], [3.31, 9.6, 25.42], [1.45, 6.44, 25.48], [5.12, 0.95, 25.68], [3.37, 1.88, 26.95], [6.61, 7.65, 26.8], [1.5, 2.93, 28.02], [5.27, 9.0, 28.53], [3.22, 5.56, 28.15], [3.13, 11.25, 27.97], [6.29, 5.7, 28.26], [0.11, 0.1, 28.05], [1.87, 8.24, 28.05], [4.97, 2.69, 28.73], [0.03, 3.81, 29.41], [3.16, 9.49, 29.39], [0.98, 4.62, 31.19], [0.3, 7.45, 30.5], [3.46, 7.52, 30.84], [1.37, 10.35, 30.64], [0.21, 10.07, 64.94], [4.65, 10.07, 63.57], [4.66, 10.08, 60.8], [0.22, 10.08, 59.43], [5.76, 0.51, 56.23], [0.22, 10.07, 54.86], [0.22, 10.08, 52.09], [5.76, 0.51, 50.72], [0.22, 10.08, 47.52], [4.66, 10.08, 46.15], [4.66, 10.08, 43.38], [0.22, 10.08, 42.01], [5.76, 0.51, 38.81], [0.23, 10.07, 37.38], [0.02, 9.73, 34.56], [5.8, 0.51, 33.28], [0.21, 2.42, 64.94], [4.65, 2.42, 63.57], [4.66, 2.42, 60.8], [0.22, 2.42, 59.43], [5.76, 4.33, 56.23], [0.22, 2.42, 54.86], [0.22, 2.42, 52.09], [5.76, 4.34, 50.72], [0.22, 2.42, 47.52], [4.66, 2.42, 46.15], [4.66, 2.42, 43.38], [0.22, 2.42, 42.01], [5.76, 4.33, 38.81], [0.22, 2.42, 37.48], [0.21, 2.43, 34.69], [5.75, 4.47, 33.38], [3.53, 0.5, 64.94], [1.32, 0.5, 63.57], [1.33, 0.51, 60.8], [3.55, 0.51, 59.43], [2.44, 2.42, 56.23], [3.55, 0.5, 54.86], [3.55, 0.51, 52.09], [2.44, 2.42, 50.72], [3.55, 0.51, 47.52], [1.33, 0.51, 46.15], [1.33, 0.51, 43.38], [3.55, 0.51, 42.01], [2.44, 2.42, 38.81], [3.54, 0.49, 37.46], [3.54, 0.47, 34.63], [2.41, 2.45, 33.18], [0.21, 6.24, 64.94], [4.65, 6.25, 63.57], [4.66, 6.25, 60.8], [0.22, 6.25, 59.43], [5.76, 8.16, 56.23], [0.22, 6.25, 54.86], [0.22, 6.25, 52.09], [5.76, 8.17, 50.72], [0.22, 6.25, 47.52], [4.66, 6.25, 46.15], [4.66, 6.25, 43.38], [0.22, 6.25, 42.01], [5.76, 8.16, 38.81], [0.23, 6.25, 37.41], [0.0, 6.7, 34.65], [5.7, 9.08, 31.6], [3.53, 4.33, 64.94], [1.32, 4.33, 63.57], [1.33, 4.34, 60.8], [3.55, 4.34, 59.43], [2.44, 6.25, 56.23], [3.55, 4.33, 54.86], [3.55, 4.34, 52.09], [2.44, 6.25, 50.72], [3.55, 4.34, 47.52], [1.33, 4.33, 46.15], [1.33, 4.34, 43.38], [3.55, 4.34, 42.01], [2.44, 6.25, 38.81], [3.55, 4.34, 37.49], [3.47, 4.35, 34.71], [2.42, 6.32, 33.36], [3.53, 8.16, 64.94], [1.32, 8.16, 63.57], [1.33, 8.16, 60.8], [3.55, 8.16, 59.43], [2.44, 10.08, 56.23], [3.55, 8.16, 54.86], [3.55, 8.17, 52.09], [2.44, 10.08, 50.72], [3.55, 8.16, 47.52], [1.33, 8.16, 46.15], [1.33, 8.16, 43.38], [3.55, 8.16, 42.01], [2.44, 10.08, 38.81], [3.54, 8.16, 37.43], [4.06, 8.14, 34.68], [2.45, 9.92, 33.37]], "relaxed_positions_A": [[5.4, 5.03, 6.95], [2.93, 7.65, 6.74], [6.51, 7.64, 6.84], [5.4, 10.34, 6.76], [6.63, 11.4, 8.13], [3.45, 5.81, 8.0], [1.7, 1.02, 8.89], [4.79, 7.08, 9.4], [6.56, 3.7, 9.43], [0.45, 9.51, 9.25], [3.51, 3.98, 9.45], [3.44, 9.74, 9.29], [1.38, 6.29, 9.16], [5.17, 0.86, 9.51], [3.3, 1.93, 10.57], [0.04, 7.64, 10.68], [1.58, 2.89, 11.85], [5.19, 8.86, 12.01], [3.32, 5.71, 12.02], [3.07, 11.46, 11.92], [6.44, 5.73, 12.0], [0.03, 0.03, 12.1], [1.83, 8.36, 11.98], [4.95, 2.76, 12.11], [0.0, 3.82, 13.34], [3.33, 9.56, 13.34], [1.71, 4.88, 14.56], [4.95, 10.67, 14.64], [0.0, 7.64, 14.68], [0.22, 1.9, 14.69], [3.54, 7.65, 14.69], [3.33, 1.92, 14.7], [1.62, 10.37, 14.74], [5.03, 4.68, 14.82], [3.33, 5.73, 16.04], [0.0, 11.48, 16.04], [1.62, 6.79, 17.27], [5.03, 1.1, 17.34], [3.32, 9.55, 17.38], [3.11, 3.82, 17.39], [6.43, 9.56, 17.4], [6.65, 3.83, 17.41], [1.71, 0.8, 17.45], [4.95, 6.59, 17.52], [0.0, 7.65, 18.75], [3.33, 1.91, 18.75], [1.71, 8.71, 19.98], [4.95, 3.02, 20.05], [0.0, 11.47, 20.09], [0.22, 5.73, 20.1], [3.54, 11.48, 20.11], [3.33, 5.75, 20.12], [1.62, 2.71, 20.16], [5.03, 8.51, 20.23], [3.33, 9.56, 21.46], [0.0, 3.82, 21.46], [1.62, 10.62, 22.68], [5.03, 4.93, 22.76], [3.32, 1.9, 22.8], [3.11, 7.65, 22.81], [6.43, 1.91, 22.81], [6.65, 7.66, 22.82], [1.71, 4.63, 22.86], [4.95, 10.42, 22.94], [0.0, 11.48, 24.16], [3.33, 5.74, 24.16], [1.77, 1.03, 25.36], [4.82, 6.92, 25.56], [6.65, 3.79, 25.41], [0.16, 9.57, 25.52], [3.57, 3.85, 25.62], [3.32, 9.59, 25.46], [1.46, 6.46, 25.48], [5.13, 0.97, 25.67], [3.37, 1.88, 26.95], [6.6, 7.65, 26.84], [1.48, 2.92, 27.99], [5.25, 8.95, 28.47], [3.2, 5.59, 28.23], [3.18, 11.28, 28.02], [6.3, 5.7, 28.26], [0.14, 0.05, 28.08], [1.87, 8.31, 28.05], [4.94, 2.74, 28.67], [0.02, 3.81, 29.38], [3.19, 9.47, 29.45], [1.02, 4.56, 31.12], [0.27, 7.45, 30.57], [3.48, 7.54, 30.81], [1.34, 10.36, 30.65], [0.22, 10.1, 64.9], [4.66, 10.1, 63.53], [4.67, 10.11, 60.76], [0.23, 10.11, 59.39], [5.77, 0.54, 56.2], [0.23, 10.1, 54.82], [0.24, 10.11, 52.05], [5.78, 0.54, 50.68], [0.23, 10.11, 47.49], [4.67, 10.11, 46.12], [4.67, 10.11, 43.34], [0.23, 10.11, 41.97], [5.77, 0.54, 38.78], [0.23, 10.09, 37.34], [0.12, 9.78, 34.44], [5.82, 0.56, 33.27], [0.22, 2.45, 64.9], [4.66, 2.45, 63.53], [4.67, 2.45, 60.76], [0.23, 2.45, 59.39], [5.77, 4.36, 56.2], [0.23, 2.45, 54.82], [0.24, 2.45, 52.05], [5.78, 4.37, 50.68], [0.23, 2.45, 47.49], [4.67, 2.45, 46.12], [4.67, 2.45, 43.34], [0.23, 2.45, 41.97], [5.77, 4.36, 38.78], [0.23, 2.45, 37.44], [0.21, 2.46, 34.69], [5.7, 4.39, 33.31], [3.55, 0.53, 64.9], [1.33, 0.53, 63.53], [1.34, 0.54, 60.76], [3.56, 0.54, 59.39], [2.45, 2.45, 56.2], [3.56, 0.53, 54.82], [3.56, 0.54, 52.05], [2.45, 2.45, 50.68], [3.56, 0.54, 47.49], [1.34, 0.54, 46.12], [1.34, 0.54, 43.34], [3.56, 0.54, 41.97], [2.45, 2.45, 38.78], [3.56, 0.53, 37.42], [3.57, 0.5, 34.62], [2.4, 2.43, 33.18], [0.22, 6.27, 64.9], [4.66, 6.28, 63.53], [4.67, 6.28, 60.76], [0.23, 6.28, 59.39], [5.77, 8.19, 56.2], [0.23, 6.28, 54.82], [0.24, 6.28, 52.05], [5.78, 8.2, 50.68], [0.23, 6.28, 47.49], [4.67, 6.28, 46.12], [4.67, 6.28, 43.34], [0.23, 6.28, 41.97], [5.77, 8.19, 38.78], [0.25, 6.28, 37.38], [-0.12, 6.6, 34.62], [5.76, 9.03, 31.83], [3.55, 4.36, 64.9], [1.33, 4.36, 63.53], [1.34, 4.37, 60.76], [3.56, 4.37, 59.39], [2.45, 6.28, 56.2], [3.56, 4.36, 54.82], [3.56, 4.37, 52.05], [2.45, 6.28, 50.68], [3.56, 4.36, 47.49], [1.34, 4.36, 46.12], [1.34, 4.37, 43.34], [3.56, 4.37, 41.97], [2.45, 6.28, 38.78], [3.56, 4.37, 37.44], [3.43, 4.38, 34.66], [2.27, 6.33, 33.29], [3.55, 8.19, 64.9], [1.33, 8.19, 63.53], [1.34, 8.19, 60.76], [3.56, 8.19, 59.39], [2.45, 10.1, 56.2], [3.56, 8.19, 54.82], [3.56, 8.2, 52.05], [2.45, 10.11, 50.68], [3.56, 8.19, 47.49], [1.34, 8.19, 46.12], [1.34, 8.19, 43.34], [3.56, 8.19, 41.97], [2.45, 10.1, 38.78], [3.55, 8.2, 37.38], [4.03, 7.95, 34.63], [2.58, 9.91, 33.36]], "largest_force_eV_per_A": 0.062}, "notes_on_the_results": {"warnings": ["Ca₃SiO's bare levels, and so the dipole, are those of its partly filled plane, and may be far from a real surface's. So may the line-up, where the crystals hardly bond.", "In r²SCAN's narrower gaps the two crystals' bands overlap, so charge that passes between them may make the offsets too small.", "The joined cell has rearranged, moving an atom of Se in InSe by 1.7 Å, and another search could end elsewhere.", "The crystals have begun to react or mix, and the values include that. These atoms have lost at least half of their shortest bonds to their own crystal, and are bonded to the other: 1 Se of InSe (from In to Si)."]}, "run_times": ["structure search with the learned potential PET-MAD and D3 (186 atoms): 273 s on 16 vCPUs (Intel Xeon).", "r²SCAN+rVV10 potentials and edges of a bulk crystal in our DFT code, 2 runs (8 to 20 atoms): 6 to 7 s each on 16 vCPUs (AMD EPYC).", "HSE06 band edges of a bulk crystal in our DFT code (20 atoms): 9 s on 60 vCPUs (AMD EPYC).", "HSE06 band edges of a bulk crystal in our DFT code (8 atoms): 10 s on 16 vCPUs (AMD EPYC).", "r²SCAN+rVV10 relaxation of a slab in our DFT code, 7 runs (90 to 186 atoms): 170 to 3,735 s each on 16 vCPUs (Intel Xeon).", "r²SCAN+rVV10 single point of a slab in our DFT code, 7 runs (90 to 186 atoms): 61 to 1,824 s each on 16 vCPUs (AMD EPYC, Intel Xeon)."]}